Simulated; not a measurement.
{"series": "Thermal ALD on Rh(111) with AlH3(N(CH3)3)", "what_changes": "the metal's precursor", "about": "These values are gathered from the members' own records, and the series may have further members that aren't given here. A pair of members is compared in the methods that have both. The methods disagree on it if two put it in opposite orders, each by more than any stated margin, and it's otherwise too close to tell if one is within that margin. Signs are counted likewise. A percentage is null where the mean size is within the margin. Agreement between methods doesn't show that they're right.", "quantities": [{"quantity": "the lowest temperature at which the film grows, limited or not, in K", "methods_and_checks": ["Our own mean-field simulations of thermal ALD on one face of the film, every 25 °C from 50 to 650 °C, with rate constants from plane-wave DFT: rev-vdW-DF2's structures and vibrations, and each functional's single points. Doses are 10 Pa of the precursor for 2 s and 100 Pa of each co-reactant for 10 s. optB88-vdW is close kin to rev-vdW-DF2, and RPBE has no dispersion, which can give a molecule a false barrier to landing. The model has only the film's own surface and buries free carbon only where a quantity says so, so it can miss the decomposition that ends a real window. It assumes that by-products never return, so that an uphill cycle can run, that a dose of Si or B limits itself, and that just one layer of a compound film can react in a cycle, and mixes freely. It also assumes that H and a co-reactant's own species don't crowd the precursor's, though in DFT's layers they do. Many windows rest on that, so a note gives rev-vdW-DF2's value with shared crowding where it differs. Each cycle has its own list of steps, whose choice can change a carbon-bearing precursor's growth hundreds of times, and decide whether there is any. A full layer can jam, since a step's products need their whole size in it, which can give a false lack of growth. Growth can be very sensitive to those sizes: making one residue 7% smaller cut one cycle's a hundredfold, and giving fragments that differ only in H their own sizes, in place of one, moved some onsets by over 200 K, in several functionals alike. Growth counts as the film's where it's near its composition, the precursor doesn't go on depositing with its residues, and no one foreign solid stays favoured, with over one atom a nm² of its foreign elements on the face, through all the doses (in unlimited growth, the precursor's) of the last cycle, or of most of the last ones where they swing. One usually is after some dose, so a real film may be impure. Growth doesn't count as self-limited where a longer dose of the precursor, or of a co-reactant with Al or Zn, was found to raise the deposit steeply, to several layers. All four functionals put every checked deposition from a halide, a carbonyl or RuO4 too far uphill, by about half of its enthalpy's mean size, so a lack of growth, or etching, may be false even where they agree. This model missed our pass mark against published processes (70% of each outcome right, and temperatures within 50 K, better than guessing their median and 75% in order). So did an earlier version, whose cases guided its changes. It ran at its own doses, on flat faces, and is fitted to no case, but wasn't built blind to any. Growth counted, self-limited or not, at any temperature that the paper tried, unless one foreign solid stayed favoured. The figures are rev-vdW-DF2's. Its new cases are too few for a pass. Of 6 processes that grew the metal, it grew it in 3, but all of those are just old cases with one more dose. In 6 that grew an oxide or a nitride, it grew no metal, but nothing else either. For 7 precursors, its temperatures of decomposition were a mean 219 K from the published ones (42% of the absolute temperature; +162 K with its sign), or 120 K (23%; +40 K) if their carbon can become graphite, against 85 K for guessing their median. Many of the published ones are only upper bounds, and one is disputed. On the old cases, which are no test of the changes, it grew the metal in 19 of the 24 that did (RPBE in 4, and rev-vdW-DF2 in 2 if every adsorbate crowds every other), and wrongly in 3 of the 11 that didn't. It was off by 78 K (16%; +58 K) in 18 lowest reported temperatures of growth, against 47 K for guessing, and by 267 K (50%; +255 K) in 8 of decomposition, or 126 K (24%; +37 K) with graphite, against 86 K. Temperatures outside 50 to 650 °C count as those ends, and without graphite 9 of the 15 precursors didn't decompose below 650 °C. Most of the processes that grew the metal burn the ligands of Ru, Rh or Ir, and none confirms the model's growth from a chloride, or of a silicide or an aluminide. The model also missed our pass mark on published processes for Co, Cu, Ni, Pt, W and four nitrides, with no silicide or aluminide among them. They were listed beforehand, but the model was then changed after runs on closely related cycles, and a few weren't calculated. In rev-vdW-DF2 it grew the metal in 13 of 15 that did (7 if every adsorbate crowds every other, and 4 in RPBE), though two of those were only a Cu precursor's own decomposition. The count stayed at 13 until more of nitrogen's steps were added, which made it 14, but that came after these results had been seen, so the gain is no test. It grew the metal in just 2 of 12 more that had been set aside as poorer tests. It grew a conducting nitride in 2 of 10 that did, and only from 450 °C. Of 28 that gave an oxide, another nitride or nothing, it wrongly grew the conductor in 11 (4 with that crowding), and nothing in 14. With O₂ or O₃ as the only co-reactant, all 12 processes of Co, Cu, Ni and W really gave oxides, but it gave the metal in 7. It was off by a mean 122 K (23% of the absolute temperature; +89 K with its sign) in 11 lowest reported temperatures of growth, most of all on the nitrides, against 79 K for guessing their median. In 11 temperatures of decomposition, many only bounds and none on Cu or Ni, it was off by 264 K (51%; +264 K), or 135 K (26%; +84 K) with graphite, against 66 K. Those figures count as 650 °C the 2 that didn't grow below that, and the 7 that didn't decompose (1 with graphite)."], "members": [{"member": "Rh(C2H4)2(acac)", "note": "None up to 923 K in rev-vdW-DF2, r²SCAN+rVV10, optB88-vdW and RPBE. The precursor's carbon has no sink in the model's main runs, so any that stays shuts the face, and limits the growth by assumption. A lack of deposition by the precursor alone, or a window's upper end, is therefore no sign that it's stable. In the other limit, if its carbon can also become graphite with no barrier, which may be too easy, the precursor alone first goes on depositing at 150 °C in rev-vdW-DF2. Only bare C atoms and chains become graphite, so any other fragments can jam the face, and delay that by over 100 K."}, {"member": "Rh(Me-amd)(CO)2", "note": "None up to 923 K in rev-vdW-DF2, r²SCAN+rVV10, optB88-vdW and RPBE. The cycles already deposit from 348 K in RPBE (solid RhAl), and only the favouring of that solid keeps this from counting. How much of it would form wasn't calculated. The precursor's carbon has no sink in the model's main runs, so any that stays shuts the face, and limits the growth by assumption. A lack of deposition by the precursor alone, or a window's upper end, is therefore no sign that it's stable. In the other limit, if its carbon can also become graphite with no barrier, which may be too easy, the precursor alone first goes on depositing at 275 °C in rev-vdW-DF2. Only bare C atoms and chains become graphite, so any other fragments can jam the face, and delay that by over 100 K."}, {"member": "Rh(acac)(CO)2", "note": "None up to 923 K in rev-vdW-DF2, r²SCAN+rVV10, optB88-vdW and RPBE. The precursor's carbon has no sink in the model's main runs, so any that stays shuts the face, and limits the growth by assumption. A lack of deposition by the precursor alone, or a window's upper end, is therefore no sign that it's stable. In the other limit, if its carbon can also become graphite with no barrier, which may be too easy, the precursor alone first goes on depositing at 150 °C in rev-vdW-DF2. Only bare C atoms and chains become graphite, so any other fragments can jam the face, and delay that by over 100 K. Near or below the simulated amounts of CHC*, DFT's layers rebuild the face or react, so their saturation is unsure, and a real face may go on reacting."}, {"member": "Rh(acac)(cod)", "note": "None up to 923 K in rev-vdW-DF2, r²SCAN+rVV10, optB88-vdW and RPBE. The precursor's carbon has no sink in the model's main runs, so any that stays shuts the face, and limits the growth by assumption. A lack of deposition by the precursor alone, or a window's upper end, is therefore no sign that it's stable. In the other limit, if its carbon can also become graphite with no barrier, which may be too easy, the precursor alone first goes on depositing at 375 °C in rev-vdW-DF2. Only bare C atoms and chains become graphite, so any other fragments can jam the face, and delay that by over 100 K."}, {"member": "Rh(acac)3", "note": "None up to 923 K in rev-vdW-DF2, r²SCAN+rVV10, optB88-vdW and RPBE. The precursor's carbon has no sink in the model's main runs, so any that stays shuts the face, and limits the growth by assumption. A lack of deposition by the precursor alone, or a window's upper end, is therefore no sign that it's stable. In the other limit, if its carbon can also become graphite with no barrier, which may be too easy, the precursor alone first goes on depositing at 225 °C in rev-vdW-DF2. Only bare C atoms and chains become graphite, so any other fragments can jam the face, and delay that by over 100 K."}, {"member": "Rh(hfac)(CO)2", "note": "None up to 923 K in rev-vdW-DF2, r²SCAN+rVV10, optB88-vdW and RPBE. The precursor's carbon has no sink in the model's main runs, so any that stays shuts the face, and limits the growth by assumption. A lack of deposition by the precursor alone, or a window's upper end, is therefore no sign that it's stable. In the other limit, if its carbon can also become graphite with no barrier, which may be too easy, the precursor alone still stops up to 650 °C in rev-vdW-DF2. Other residues, or fragments that don't reach bare C, can still shut the face, so that is no sign of stability either."}, {"member": "RhCl3", "note": "None up to 923 K in rev-vdW-DF2, r²SCAN+rVV10 and optB88-vdW. With shared crowding, 573 K. The cycles already deposit from 348 K in rev-vdW-DF2 (solid C), 398 K in r²SCAN+rVV10 (solid C), 348 K in optB88-vdW (solid C) and 373 K in RPBE (solid RhAl), and only the favouring of that solid keeps this from counting. How much of it would form wasn't calculated. No calculated solid limits how fast AlHCl2 can leave, so that volatility is assumed. AlCl or AlCl3 leaves as fast as its vapour pressure in the model allows at 175 to 250 °C in rev-vdW-DF2; 275 to 375 °C in r²SCAN+rVV10; 75 and 150 to 225 °C in optB88-vdW. That rate is an upper bound, and the pressure can be several powers of ten off, so any etching, onset or end of growth there is unsure. In rev-vdW-DF2, if it is as volatile as RhI3, RhCl3's dose is over 10,000 times its vapour pressure at 50 to 575 °C, so it would probably just condense there. The model doesn't let it, so any growth there may be false. At 75 and 175 to 200 °C in rev-vdW-DF2; 300 to 325 °C in r²SCAN+rVV10; 50, 100 and 150 to 175 °C in optB88-vdW the cycles don't settle, but swing, and their mean is given. Such swings need the model's uniform layer, and may not be real. Near or below the simulated amounts of AlCl*, DFT's layers rebuild the face or react, so their saturation is unsure, and a real face may go on reacting.", "RPBE": 423.0}, {"member": "RhF6", "note": "None up to 923 K in rev-vdW-DF2, r²SCAN+rVV10, optB88-vdW and RPBE. With shared crowding, 723 K. No calculated solid limits how fast AlHF2 can leave, so that volatility is assumed. AlF or AlF3 or RhF4 or RhF5 leaves as fast as its vapour pressure in the model allows at 100, 275 and 350 to 475 °C in rev-vdW-DF2; 150, 425 and 500 to 650 °C in r²SCAN+rVV10; 150, 250, 350 and 400 to 550 °C in optB88-vdW; 175 to 250 °C in RPBE. That rate is an upper bound, and the pressure can be several powers of ten off, so any etching, onset or end of growth there is unsure. At 175 to 225 °C in RPBE the cycles don't settle, but swing, and their mean is given. Such swings need the model's uniform layer, and may not be real. Near or below the simulated amounts of F*, DFT's layers rebuild the face or react, so their saturation is unsure, and a real face may go on reacting."}, {"member": "[RhCl(CO)2]2", "note": "None up to 923 K in rev-vdW-DF2, r²SCAN+rVV10 and optB88-vdW. The cycles already deposit from 398 K in r²SCAN+rVV10 (solid RhAl) and 348 K in RPBE (solid RhAl), and only the favouring of that solid keeps this from counting. How much of it would form wasn't calculated. The precursor's carbon has no sink in the model's main runs, so any that stays shuts the face, and limits the growth by assumption. A lack of deposition by the precursor alone, or a window's upper end, is therefore no sign that it's stable. In the other limit, if its carbon can also become graphite with no barrier, which may be too easy, the precursor alone first goes on depositing at 250 °C in rev-vdW-DF2. Only bare C atoms and chains become graphite, so any other fragments can jam the face, and delay that by over 100 K. AlCl or RhCl3 (which is assumed to be as volatile as RhI3) leaves as fast as its vapour pressure in the model allows at 175 to 225 and 475 to 650 °C in rev-vdW-DF2; 275 to 375 and 550 to 650 °C in r²SCAN+rVV10; 150 to 225 and 525 to 650 °C in optB88-vdW. That rate is an upper bound, and the pressure can be several powers of ten off, so any etching, onset or end of growth there is unsure. At 175 to 200 °C in rev-vdW-DF2; 300 to 325 °C in r²SCAN+rVV10; 175 °C in optB88-vdW the cycles don't settle, but swing, and their mean is given. Such swings need the model's uniform layer, and may not be real. Near or below the simulated amounts of AlCl*, DFT's layers rebuild the face or react, so their saturation is unsure, and a real face may go on reacting.", "RPBE": 423.0}, {"member": "[RhCl(PF3)2]2", "note": "None up to 923 K in rev-vdW-DF2, r²SCAN+rVV10 and optB88-vdW. With shared crowding, 398 K. The cycles already deposit from 323 K in rev-vdW-DF2 (solid AlCl3), 373 K in r²SCAN+rVV10 (solid C), 323 K in optB88-vdW (solid AlCl3) and 348 K in RPBE (solid RhAl), and only the favouring of that solid keeps this from counting. How much of it would form wasn't calculated. AlCl or AlCl3 or RhCl3 (which is assumed to be as volatile as RhI3) leaves as fast as its vapour pressure in the model allows at 175 to 250 °C in rev-vdW-DF2; 275 to 375 and 550 to 625 °C in r²SCAN+rVV10; 50 to 100, 150 to 225 and 525 °C in optB88-vdW. That rate is an upper bound, and the pressure can be several powers of ten off, so any etching, onset or end of growth there is unsure. At 175 to 200 °C in rev-vdW-DF2; 300 to 325 °C in r²SCAN+rVV10 the cycles don't settle, but swing, and their mean is given. Such swings need the model's uniform layer, and may not be real. Near or below the simulated amounts of AlCl*, DFT's layers rebuild the face or react, so their saturation is unsure, and a real face may go on reacting.", "RPBE": 423.0}]}, {"quantity": "the lowest temperature at which the precursor by itself goes on depositing its metal, or a carbide, nitride, oxide or phosphide of it, in K", "methods_and_checks": ["Our own mean-field simulations of thermal ALD on one face of the film, every 25 °C from 50 to 650 °C, with rate constants from plane-wave DFT: rev-vdW-DF2's structures and vibrations, and each functional's single points. Doses are 10 Pa of the precursor for 2 s and 100 Pa of each co-reactant for 10 s. optB88-vdW is close kin to rev-vdW-DF2, and RPBE has no dispersion, which can give a molecule a false barrier to landing. The model has only the film's own surface and buries free carbon only where a quantity says so, so it can miss the decomposition that ends a real window. It assumes that by-products never return, so that an uphill cycle can run, that a dose of Si or B limits itself, and that just one layer of a compound film can react in a cycle, and mixes freely. It also assumes that H and a co-reactant's own species don't crowd the precursor's, though in DFT's layers they do. Many windows rest on that, so a note gives rev-vdW-DF2's value with shared crowding where it differs. Each cycle has its own list of steps, whose choice can change a carbon-bearing precursor's growth hundreds of times, and decide whether there is any. A full layer can jam, since a step's products need their whole size in it, which can give a false lack of growth. Growth can be very sensitive to those sizes: making one residue 7% smaller cut one cycle's a hundredfold, and giving fragments that differ only in H their own sizes, in place of one, moved some onsets by over 200 K, in several functionals alike. Growth counts as the film's where it's near its composition, the precursor doesn't go on depositing with its residues, and no one foreign solid stays favoured, with over one atom a nm² of its foreign elements on the face, through all the doses (in unlimited growth, the precursor's) of the last cycle, or of most of the last ones where they swing. One usually is after some dose, so a real film may be impure. Growth doesn't count as self-limited where a longer dose of the precursor, or of a co-reactant with Al or Zn, was found to raise the deposit steeply, to several layers. All four functionals put every checked deposition from a halide, a carbonyl or RuO4 too far uphill, by about half of its enthalpy's mean size, so a lack of growth, or etching, may be false even where they agree. This model missed our pass mark against published processes (70% of each outcome right, and temperatures within 50 K, better than guessing their median and 75% in order). So did an earlier version, whose cases guided its changes. It ran at its own doses, on flat faces, and is fitted to no case, but wasn't built blind to any. Growth counted, self-limited or not, at any temperature that the paper tried, unless one foreign solid stayed favoured. The figures are rev-vdW-DF2's. Its new cases are too few for a pass. Of 6 processes that grew the metal, it grew it in 3, but all of those are just old cases with one more dose. In 6 that grew an oxide or a nitride, it grew no metal, but nothing else either. For 7 precursors, its temperatures of decomposition were a mean 219 K from the published ones (42% of the absolute temperature; +162 K with its sign), or 120 K (23%; +40 K) if their carbon can become graphite, against 85 K for guessing their median. Many of the published ones are only upper bounds, and one is disputed. On the old cases, which are no test of the changes, it grew the metal in 19 of the 24 that did (RPBE in 4, and rev-vdW-DF2 in 2 if every adsorbate crowds every other), and wrongly in 3 of the 11 that didn't. It was off by 78 K (16%; +58 K) in 18 lowest reported temperatures of growth, against 47 K for guessing, and by 267 K (50%; +255 K) in 8 of decomposition, or 126 K (24%; +37 K) with graphite, against 86 K. Temperatures outside 50 to 650 °C count as those ends, and without graphite 9 of the 15 precursors didn't decompose below 650 °C. Most of the processes that grew the metal burn the ligands of Ru, Rh or Ir, and none confirms the model's growth from a chloride, or of a silicide or an aluminide. The model also missed our pass mark on published processes for Co, Cu, Ni, Pt, W and four nitrides, with no silicide or aluminide among them. They were listed beforehand, but the model was then changed after runs on closely related cycles, and a few weren't calculated. In rev-vdW-DF2 it grew the metal in 13 of 15 that did (7 if every adsorbate crowds every other, and 4 in RPBE), though two of those were only a Cu precursor's own decomposition. The count stayed at 13 until more of nitrogen's steps were added, which made it 14, but that came after these results had been seen, so the gain is no test. It grew the metal in just 2 of 12 more that had been set aside as poorer tests. It grew a conducting nitride in 2 of 10 that did, and only from 450 °C. Of 28 that gave an oxide, another nitride or nothing, it wrongly grew the conductor in 11 (4 with that crowding), and nothing in 14. With O₂ or O₃ as the only co-reactant, all 12 processes of Co, Cu, Ni and W really gave oxides, but it gave the metal in 7. It was off by a mean 122 K (23% of the absolute temperature; +89 K with its sign) in 11 lowest reported temperatures of growth, most of all on the nitrides, against 79 K for guessing their median. In 11 temperatures of decomposition, many only bounds and none on Cu or Ni, it was off by 264 K (51%; +264 K), or 135 K (26%; +84 K) with graphite, against 66 K. Those figures count as 650 °C the 2 that didn't grow below that, and the 7 that didn't decompose (1 with graphite)."], "members": [{"member": "Rh(C2H4)2(acac)", "note": "No temperature can be given in rev-vdW-DF2, r²SCAN+rVV10, optB88-vdW and RPBE. The precursor's carbon has no sink in the model's main runs, so any that stays shuts the face, and limits the growth by assumption. A lack of deposition by the precursor alone, or a window's upper end, is therefore no sign that it's stable. In the other limit, if its carbon can also become graphite with no barrier, which may be too easy, the precursor alone first goes on depositing at 150 °C in rev-vdW-DF2. Only bare C atoms and chains become graphite, so any other fragments can jam the face, and delay that by over 100 K."}, {"member": "Rh(Me-amd)(CO)2", "note": "The precursor's carbon has no sink in the model's main runs, so any that stays shuts the face, and limits the growth by assumption. A lack of deposition by the precursor alone, or a window's upper end, is therefore no sign that it's stable. In the other limit, if its carbon can also become graphite with no barrier, which may be too easy, the precursor alone first goes on depositing at 275 °C in rev-vdW-DF2. Only bare C atoms and chains become graphite, so any other fragments can jam the face, and delay that by over 100 K.", "rev-vdW-DF2": 548.0, "r²SCAN+rVV10": 573.0, "optB88-vdW": 548.0, "RPBE": 373.0}, {"member": "Rh(acac)(CO)2", "note": "No temperature can be given in RPBE. The precursor's carbon has no sink in the model's main runs, so any that stays shuts the face, and limits the growth by assumption. A lack of deposition by the precursor alone, or a window's upper end, is therefore no sign that it's stable. In the other limit, if its carbon can also become graphite with no barrier, which may be too easy, the precursor alone first goes on depositing at 150 °C in rev-vdW-DF2. Only bare C atoms and chains become graphite, so any other fragments can jam the face, and delay that by over 100 K. Near or below the simulated amounts of CHC*, DFT's layers rebuild the face or react, so their saturation is unsure, and a real face may go on reacting.", "rev-vdW-DF2": 523.0, "r²SCAN+rVV10": 548.0, "optB88-vdW": 473.0}, {"member": "Rh(acac)(cod)", "note": "No temperature can be given in rev-vdW-DF2, r²SCAN+rVV10, optB88-vdW and RPBE. The precursor's carbon has no sink in the model's main runs, so any that stays shuts the face, and limits the growth by assumption. A lack of deposition by the precursor alone, or a window's upper end, is therefore no sign that it's stable. In the other limit, if its carbon can also become graphite with no barrier, which may be too easy, the precursor alone first goes on depositing at 375 °C in rev-vdW-DF2. Only bare C atoms and chains become graphite, so any other fragments can jam the face, and delay that by over 100 K."}, {"member": "Rh(acac)3", "note": "No temperature can be given in rev-vdW-DF2, r²SCAN+rVV10, optB88-vdW and RPBE. The precursor's carbon has no sink in the model's main runs, so any that stays shuts the face, and limits the growth by assumption. A lack of deposition by the precursor alone, or a window's upper end, is therefore no sign that it's stable. In the other limit, if its carbon can also become graphite with no barrier, which may be too easy, the precursor alone first goes on depositing at 225 °C in rev-vdW-DF2. Only bare C atoms and chains become graphite, so any other fragments can jam the face, and delay that by over 100 K."}, {"member": "Rh(hfac)(CO)2", "note": "No temperature can be given in rev-vdW-DF2, r²SCAN+rVV10, optB88-vdW and RPBE. The precursor's carbon has no sink in the model's main runs, so any that stays shuts the face, and limits the growth by assumption. A lack of deposition by the precursor alone, or a window's upper end, is therefore no sign that it's stable. In the other limit, if its carbon can also become graphite with no barrier, which may be too easy, the precursor alone still stops up to 650 °C in rev-vdW-DF2. Other residues, or fragments that don't reach bare C, can still shut the face, so that is no sign of stability either."}, {"member": "RhCl3", "note": "In rev-vdW-DF2, if it is as volatile as RhI3, RhCl3's dose is over 10,000 times its vapour pressure at 50 to 575 °C, so it would probably just condense there. The model doesn't let it, so any growth there may be false.", "rev-vdW-DF2": 523.0, "r²SCAN+rVV10": 573.0, "optB88-vdW": 523.0, "RPBE": 423.0}, {"member": "RhF6", "note": "None up to 923 K in rev-vdW-DF2, r²SCAN+rVV10, optB88-vdW and RPBE. RhF4 or RhF5 leaves as fast as its vapour pressure in the model allows at 100 °C in rev-vdW-DF2; 150 °C in r²SCAN+rVV10; 150 °C in optB88-vdW. That rate is an upper bound, and the pressure can be several powers of ten off, so any etching, onset or end of growth there is unsure. Near or below the simulated amounts of F*, DFT's layers rebuild the face or react, so their saturation is unsure, and a real face may go on reacting."}, {"member": "[RhCl(CO)2]2", "note": "The precursor's carbon has no sink in the model's main runs, so any that stays shuts the face, and limits the growth by assumption. A lack of deposition by the precursor alone, or a window's upper end, is therefore no sign that it's stable. In the other limit, if its carbon can also become graphite with no barrier, which may be too easy, the precursor alone first goes on depositing at 250 °C in rev-vdW-DF2. Only bare C atoms and chains become graphite, so any other fragments can jam the face, and delay that by over 100 K. RhCl3 (which is assumed to be as volatile as RhI3) leaves as fast as its vapour pressure in the model allows at 475 to 650 °C in rev-vdW-DF2; 550 to 650 °C in r²SCAN+rVV10; 525 to 650 °C in optB88-vdW. That rate is an upper bound, and the pressure can be several powers of ten off, so any etching, onset or end of growth there is unsure.", "rev-vdW-DF2": 523.0, "r²SCAN+rVV10": 573.0, "optB88-vdW": 523.0, "RPBE": 423.0}, {"member": "[RhCl(PF3)2]2", "note": "RhCl3 (which is assumed to be as volatile as RhI3) leaves as fast as its vapour pressure in the model allows at 550 to 625 °C in r²SCAN+rVV10; 525 °C in optB88-vdW. That rate is an upper bound, and the pressure can be several powers of ten off, so any etching, onset or end of growth there is unsure.", "rev-vdW-DF2": 648.0, "r²SCAN+rVV10": 698.0, "optB88-vdW": 623.0, "RPBE": 548.0}], "agreement": {"margin": 25.0, "all methods but RPBE": {"on_each_member's_sign": {"agree": 5, "disagree": 0}, "on_each_pair's_order": {"agree": 4, "disagree": 0, "too_close_to_tell": 6}}, "all methods": {"on_each_member's_sign": {"agree": 5, "disagree": 0}, "on_each_pair's_order": {"agree": 4, "disagree": 0, "too_close_to_tell": 6}}, "r²SCAN+rVV10 against rev-vdW-DF2": {"on_each_member's_sign": {"agree": 5, "disagree": 0}, "on_each_pair's_order": {"agree": 4, "disagree": 0, "too_close_to_tell": 6}, "mean_difference": 40.0, "mean_absolute_difference_as_percent_of_the_mean_size": 7.2, "mean_absolute_difference_in_changes_between_members_as_percent_of_their_mean_size": 27.3}, "optB88-vdW against rev-vdW-DF2": {"on_each_member's_sign": {"agree": 5, "disagree": 0}, "on_each_pair's_order": {"agree": 4, "disagree": 0, "too_close_to_tell": 6}, "mean_difference": -15.0, "mean_absolute_difference_as_percent_of_the_mean_size": 2.7, "mean_absolute_difference_in_changes_between_members_as_percent_of_their_mean_size": 45.5}, "RPBE against rev-vdW-DF2": {"on_each_member's_sign": {"agree": 4, "disagree": 0}, "on_each_pair's_order": {"agree": 3, "disagree": 0, "too_close_to_tell": 3}, "mean_difference": -119.0, "mean_absolute_difference_as_percent_of_the_mean_size": 21.2, "mean_absolute_difference_in_changes_between_members_as_percent_of_their_mean_size": 56.2}}}, {"quantity": "the lowest temperature at which one dose of the precursor by itself leaves a C atom a nm² in broken ligands, in K", "methods_and_checks": ["Our own mean-field simulations of thermal ALD on one face of the film, every 25 °C from 50 to 650 °C, with rate constants from plane-wave DFT: rev-vdW-DF2's structures and vibrations, and each functional's single points. Doses are 10 Pa of the precursor for 2 s and 100 Pa of each co-reactant for 10 s. optB88-vdW is close kin to rev-vdW-DF2, and RPBE has no dispersion, which can give a molecule a false barrier to landing. The model has only the film's own surface and buries free carbon only where a quantity says so, so it can miss the decomposition that ends a real window. It assumes that by-products never return, so that an uphill cycle can run, that a dose of Si or B limits itself, and that just one layer of a compound film can react in a cycle, and mixes freely. It also assumes that H and a co-reactant's own species don't crowd the precursor's, though in DFT's layers they do. Many windows rest on that, so a note gives rev-vdW-DF2's value with shared crowding where it differs. Each cycle has its own list of steps, whose choice can change a carbon-bearing precursor's growth hundreds of times, and decide whether there is any. A full layer can jam, since a step's products need their whole size in it, which can give a false lack of growth. Growth can be very sensitive to those sizes: making one residue 7% smaller cut one cycle's a hundredfold, and giving fragments that differ only in H their own sizes, in place of one, moved some onsets by over 200 K, in several functionals alike. Growth counts as the film's where it's near its composition, the precursor doesn't go on depositing with its residues, and no one foreign solid stays favoured, with over one atom a nm² of its foreign elements on the face, through all the doses (in unlimited growth, the precursor's) of the last cycle, or of most of the last ones where they swing. One usually is after some dose, so a real film may be impure. Growth doesn't count as self-limited where a longer dose of the precursor, or of a co-reactant with Al or Zn, was found to raise the deposit steeply, to several layers. All four functionals put every checked deposition from a halide, a carbonyl or RuO4 too far uphill, by about half of its enthalpy's mean size, so a lack of growth, or etching, may be false even where they agree. This model missed our pass mark against published processes (70% of each outcome right, and temperatures within 50 K, better than guessing their median and 75% in order). So did an earlier version, whose cases guided its changes. It ran at its own doses, on flat faces, and is fitted to no case, but wasn't built blind to any. Growth counted, self-limited or not, at any temperature that the paper tried, unless one foreign solid stayed favoured. The figures are rev-vdW-DF2's. Its new cases are too few for a pass. Of 6 processes that grew the metal, it grew it in 3, but all of those are just old cases with one more dose. In 6 that grew an oxide or a nitride, it grew no metal, but nothing else either. For 7 precursors, its temperatures of decomposition were a mean 219 K from the published ones (42% of the absolute temperature; +162 K with its sign), or 120 K (23%; +40 K) if their carbon can become graphite, against 85 K for guessing their median. Many of the published ones are only upper bounds, and one is disputed. On the old cases, which are no test of the changes, it grew the metal in 19 of the 24 that did (RPBE in 4, and rev-vdW-DF2 in 2 if every adsorbate crowds every other), and wrongly in 3 of the 11 that didn't. It was off by 78 K (16%; +58 K) in 18 lowest reported temperatures of growth, against 47 K for guessing, and by 267 K (50%; +255 K) in 8 of decomposition, or 126 K (24%; +37 K) with graphite, against 86 K. Temperatures outside 50 to 650 °C count as those ends, and without graphite 9 of the 15 precursors didn't decompose below 650 °C. Most of the processes that grew the metal burn the ligands of Ru, Rh or Ir, and none confirms the model's growth from a chloride, or of a silicide or an aluminide. The model also missed our pass mark on published processes for Co, Cu, Ni, Pt, W and four nitrides, with no silicide or aluminide among them. They were listed beforehand, but the model was then changed after runs on closely related cycles, and a few weren't calculated. In rev-vdW-DF2 it grew the metal in 13 of 15 that did (7 if every adsorbate crowds every other, and 4 in RPBE), though two of those were only a Cu precursor's own decomposition. The count stayed at 13 until more of nitrogen's steps were added, which made it 14, but that came after these results had been seen, so the gain is no test. It grew the metal in just 2 of 12 more that had been set aside as poorer tests. It grew a conducting nitride in 2 of 10 that did, and only from 450 °C. Of 28 that gave an oxide, another nitride or nothing, it wrongly grew the conductor in 11 (4 with that crowding), and nothing in 14. With O₂ or O₃ as the only co-reactant, all 12 processes of Co, Cu, Ni and W really gave oxides, but it gave the metal in 7. It was off by a mean 122 K (23% of the absolute temperature; +89 K with its sign) in 11 lowest reported temperatures of growth, most of all on the nitrides, against 79 K for guessing their median. In 11 temperatures of decomposition, many only bounds and none on Cu or Ni, it was off by 264 K (51%; +264 K), or 135 K (26%; +84 K) with graphite, against 66 K. Those figures count as 650 °C the 2 that didn't grow below that, and the 7 that didn't decompose (1 with graphite)."], "members": [{"member": "Rh(C2H4)2(acac)", "note": "None up to 923 K in RPBE. Perhaps lower in rev-vdW-DF2, r²SCAN+rVV10 and optB88-vdW. The precursor's carbon has no sink in the model's main runs, so any that stays shuts the face, and limits the growth by assumption. A lack of deposition by the precursor alone, or a window's upper end, is therefore no sign that it's stable. In the other limit, if its carbon can also become graphite with no barrier, which may be too easy, the precursor alone first goes on depositing at 150 °C in rev-vdW-DF2. Only bare C atoms and chains become graphite, so any other fragments can jam the face, and delay that by over 100 K.", "rev-vdW-DF2": 323.0, "r²SCAN+rVV10": 323.0, "optB88-vdW": 323.0}, {"member": "Rh(Me-amd)(CO)2", "note": "Perhaps lower in rev-vdW-DF2, r²SCAN+rVV10, optB88-vdW and RPBE. The precursor's carbon has no sink in the model's main runs, so any that stays shuts the face, and limits the growth by assumption. A lack of deposition by the precursor alone, or a window's upper end, is therefore no sign that it's stable. In the other limit, if its carbon can also become graphite with no barrier, which may be too easy, the precursor alone first goes on depositing at 275 °C in rev-vdW-DF2. Only bare C atoms and chains become graphite, so any other fragments can jam the face, and delay that by over 100 K.", "rev-vdW-DF2": 323.0, "r²SCAN+rVV10": 323.0, "optB88-vdW": 323.0, "RPBE": 323.0}, {"member": "Rh(acac)(CO)2", "note": "Perhaps lower in rev-vdW-DF2, r²SCAN+rVV10, optB88-vdW and RPBE. The precursor's carbon has no sink in the model's main runs, so any that stays shuts the face, and limits the growth by assumption. A lack of deposition by the precursor alone, or a window's upper end, is therefore no sign that it's stable. In the other limit, if its carbon can also become graphite with no barrier, which may be too easy, the precursor alone first goes on depositing at 150 °C in rev-vdW-DF2. Only bare C atoms and chains become graphite, so any other fragments can jam the face, and delay that by over 100 K. Near or below the simulated amounts of CHC*, DFT's layers rebuild the face or react, so their saturation is unsure, and a real face may go on reacting.", "rev-vdW-DF2": 323.0, "r²SCAN+rVV10": 323.0, "optB88-vdW": 323.0, "RPBE": 323.0}, {"member": "Rh(acac)(cod)", "note": "None up to 923 K in RPBE. Perhaps lower in rev-vdW-DF2, r²SCAN+rVV10 and optB88-vdW. The precursor's carbon has no sink in the model's main runs, so any that stays shuts the face, and limits the growth by assumption. A lack of deposition by the precursor alone, or a window's upper end, is therefore no sign that it's stable. In the other limit, if its carbon can also become graphite with no barrier, which may be too easy, the precursor alone first goes on depositing at 375 °C in rev-vdW-DF2. Only bare C atoms and chains become graphite, so any other fragments can jam the face, and delay that by over 100 K.", "rev-vdW-DF2": 323.0, "r²SCAN+rVV10": 323.0, "optB88-vdW": 323.0}, {"member": "Rh(acac)3", "note": "None up to 923 K in RPBE. Perhaps lower in rev-vdW-DF2, r²SCAN+rVV10 and optB88-vdW. The precursor's carbon has no sink in the model's main runs, so any that stays shuts the face, and limits the growth by assumption. A lack of deposition by the precursor alone, or a window's upper end, is therefore no sign that it's stable. In the other limit, if its carbon can also become graphite with no barrier, which may be too easy, the precursor alone first goes on depositing at 225 °C in rev-vdW-DF2. Only bare C atoms and chains become graphite, so any other fragments can jam the face, and delay that by over 100 K.", "rev-vdW-DF2": 323.0, "r²SCAN+rVV10": 323.0, "optB88-vdW": 323.0}, {"member": "Rh(hfac)(CO)2", "note": "Perhaps lower in rev-vdW-DF2 and optB88-vdW. The precursor's carbon has no sink in the model's main runs, so any that stays shuts the face, and limits the growth by assumption. A lack of deposition by the precursor alone, or a window's upper end, is therefore no sign that it's stable. In the other limit, if its carbon can also become graphite with no barrier, which may be too easy, the precursor alone still stops up to 650 °C in rev-vdW-DF2. Other residues, or fragments that don't reach bare C, can still shut the face, so that is no sign of stability either.", "rev-vdW-DF2": 323.0, "r²SCAN+rVV10": 348.0, "optB88-vdW": 323.0, "RPBE": 498.0}, {"member": "[RhCl(CO)2]2", "note": "None up to 923 K in rev-vdW-DF2, r²SCAN+rVV10, optB88-vdW and RPBE. The precursor's carbon has no sink in the model's main runs, so any that stays shuts the face, and limits the growth by assumption. A lack of deposition by the precursor alone, or a window's upper end, is therefore no sign that it's stable. In the other limit, if its carbon can also become graphite with no barrier, which may be too easy, the precursor alone first goes on depositing at 250 °C in rev-vdW-DF2. Only bare C atoms and chains become graphite, so any other fragments can jam the face, and delay that by over 100 K. RhCl3 (which is assumed to be as volatile as RhI3) leaves as fast as its vapour pressure in the model allows at 475 to 650 °C in rev-vdW-DF2; 550 to 650 °C in r²SCAN+rVV10; 525 to 650 °C in optB88-vdW. That rate is an upper bound, and the pressure can be several powers of ten off, so any etching, onset or end of growth there is unsure."}], "agreement": {"margin": 25.0, "all methods but RPBE": {"on_each_member's_sign": {"agree": 6, "disagree": 0}, "on_each_pair's_order": {"agree": 0, "disagree": 0, "too_close_to_tell": 15}}, "all methods": {"on_each_member's_sign": {"agree": 6, "disagree": 0}, "on_each_pair's_order": {"agree": 0, "disagree": 0, "too_close_to_tell": 15}}, "r²SCAN+rVV10 against rev-vdW-DF2": {"on_each_member's_sign": {"agree": 6, "disagree": 0}, "on_each_pair's_order": {"agree": 0, "disagree": 0, "too_close_to_tell": 15}, "mean_difference": 4.17, "mean_absolute_difference_as_percent_of_the_mean_size": 1.3, "mean_absolute_difference_in_changes_between_members_as_percent_of_their_mean_size": null}, "optB88-vdW against rev-vdW-DF2": {"on_each_member's_sign": {"agree": 6, "disagree": 0}, "on_each_pair's_order": {"agree": 0, "disagree": 0, "too_close_to_tell": 15}, "mean_difference": 0.0, "mean_absolute_difference_as_percent_of_the_mean_size": 0.0, "mean_absolute_difference_in_changes_between_members_as_percent_of_their_mean_size": null}, "RPBE against rev-vdW-DF2": {"on_each_member's_sign": {"agree": 3, "disagree": 0}, "on_each_pair's_order": {"agree": 0, "disagree": 0, "too_close_to_tell": 3}, "mean_difference": 58.3, "mean_absolute_difference_as_percent_of_the_mean_size": 18.1, "mean_absolute_difference_in_changes_between_members_as_percent_of_their_mean_size": null}}}, {"quantity": "the lowest temperature at which the precursor by itself goes on depositing if its carbon can also become graphite with no barrier, in K", "methods_and_checks": ["Our own mean-field simulations of thermal ALD on one face of the film, every 25 °C from 50 to 650 °C, with rate constants from plane-wave DFT: rev-vdW-DF2's structures and vibrations, and each functional's single points. Doses are 10 Pa of the precursor for 2 s and 100 Pa of each co-reactant for 10 s. optB88-vdW is close kin to rev-vdW-DF2, and RPBE has no dispersion, which can give a molecule a false barrier to landing. The model has only the film's own surface and buries free carbon only where a quantity says so, so it can miss the decomposition that ends a real window. It assumes that by-products never return, so that an uphill cycle can run, that a dose of Si or B limits itself, and that just one layer of a compound film can react in a cycle, and mixes freely. It also assumes that H and a co-reactant's own species don't crowd the precursor's, though in DFT's layers they do. Many windows rest on that, so a note gives rev-vdW-DF2's value with shared crowding where it differs. Each cycle has its own list of steps, whose choice can change a carbon-bearing precursor's growth hundreds of times, and decide whether there is any. A full layer can jam, since a step's products need their whole size in it, which can give a false lack of growth. Growth can be very sensitive to those sizes: making one residue 7% smaller cut one cycle's a hundredfold, and giving fragments that differ only in H their own sizes, in place of one, moved some onsets by over 200 K, in several functionals alike. Growth counts as the film's where it's near its composition, the precursor doesn't go on depositing with its residues, and no one foreign solid stays favoured, with over one atom a nm² of its foreign elements on the face, through all the doses (in unlimited growth, the precursor's) of the last cycle, or of most of the last ones where they swing. One usually is after some dose, so a real film may be impure. Growth doesn't count as self-limited where a longer dose of the precursor, or of a co-reactant with Al or Zn, was found to raise the deposit steeply, to several layers. All four functionals put every checked deposition from a halide, a carbonyl or RuO4 too far uphill, by about half of its enthalpy's mean size, so a lack of growth, or etching, may be false even where they agree. This model missed our pass mark against published processes (70% of each outcome right, and temperatures within 50 K, better than guessing their median and 75% in order). So did an earlier version, whose cases guided its changes. It ran at its own doses, on flat faces, and is fitted to no case, but wasn't built blind to any. Growth counted, self-limited or not, at any temperature that the paper tried, unless one foreign solid stayed favoured. The figures are rev-vdW-DF2's. Its new cases are too few for a pass. Of 6 processes that grew the metal, it grew it in 3, but all of those are just old cases with one more dose. In 6 that grew an oxide or a nitride, it grew no metal, but nothing else either. For 7 precursors, its temperatures of decomposition were a mean 219 K from the published ones (42% of the absolute temperature; +162 K with its sign), or 120 K (23%; +40 K) if their carbon can become graphite, against 85 K for guessing their median. Many of the published ones are only upper bounds, and one is disputed. On the old cases, which are no test of the changes, it grew the metal in 19 of the 24 that did (RPBE in 4, and rev-vdW-DF2 in 2 if every adsorbate crowds every other), and wrongly in 3 of the 11 that didn't. It was off by 78 K (16%; +58 K) in 18 lowest reported temperatures of growth, against 47 K for guessing, and by 267 K (50%; +255 K) in 8 of decomposition, or 126 K (24%; +37 K) with graphite, against 86 K. Temperatures outside 50 to 650 °C count as those ends, and without graphite 9 of the 15 precursors didn't decompose below 650 °C. Most of the processes that grew the metal burn the ligands of Ru, Rh or Ir, and none confirms the model's growth from a chloride, or of a silicide or an aluminide. The model also missed our pass mark on published processes for Co, Cu, Ni, Pt, W and four nitrides, with no silicide or aluminide among them. They were listed beforehand, but the model was then changed after runs on closely related cycles, and a few weren't calculated. In rev-vdW-DF2 it grew the metal in 13 of 15 that did (7 if every adsorbate crowds every other, and 4 in RPBE), though two of those were only a Cu precursor's own decomposition. The count stayed at 13 until more of nitrogen's steps were added, which made it 14, but that came after these results had been seen, so the gain is no test. It grew the metal in just 2 of 12 more that had been set aside as poorer tests. It grew a conducting nitride in 2 of 10 that did, and only from 450 °C. Of 28 that gave an oxide, another nitride or nothing, it wrongly grew the conductor in 11 (4 with that crowding), and nothing in 14. With O₂ or O₃ as the only co-reactant, all 12 processes of Co, Cu, Ni and W really gave oxides, but it gave the metal in 7. It was off by a mean 122 K (23% of the absolute temperature; +89 K with its sign) in 11 lowest reported temperatures of growth, most of all on the nitrides, against 79 K for guessing their median. In 11 temperatures of decomposition, many only bounds and none on Cu or Ni, it was off by 264 K (51%; +264 K), or 135 K (26%; +84 K) with graphite, against 66 K. Those figures count as 650 °C the 2 that didn't grow below that, and the 7 that didn't decompose (1 with graphite)."], "members": [{"member": "Rh(C2H4)2(acac)", "note": "No temperature can be given in RPBE. The precursor's carbon has no sink in the model's main runs, so any that stays shuts the face, and limits the growth by assumption. A lack of deposition by the precursor alone, or a window's upper end, is therefore no sign that it's stable. In the other limit, if its carbon can also become graphite with no barrier, which may be too easy, the precursor alone first goes on depositing at 150 °C in rev-vdW-DF2. Only bare C atoms and chains become graphite, so any other fragments can jam the face, and delay that by over 100 K.", "rev-vdW-DF2": 423.0, "r²SCAN+rVV10": 448.0, "optB88-vdW": 423.0}, {"member": "Rh(Me-amd)(CO)2", "note": "The precursor's carbon has no sink in the model's main runs, so any that stays shuts the face, and limits the growth by assumption. A lack of deposition by the precursor alone, or a window's upper end, is therefore no sign that it's stable. In the other limit, if its carbon can also become graphite with no barrier, which may be too easy, the precursor alone first goes on depositing at 275 °C in rev-vdW-DF2. Only bare C atoms and chains become graphite, so any other fragments can jam the face, and delay that by over 100 K.", "rev-vdW-DF2": 548.0, "r²SCAN+rVV10": 573.0, "optB88-vdW": 548.0, "RPBE": 373.0}, {"member": "Rh(acac)(CO)2", "note": "The precursor's carbon has no sink in the model's main runs, so any that stays shuts the face, and limits the growth by assumption. A lack of deposition by the precursor alone, or a window's upper end, is therefore no sign that it's stable. In the other limit, if its carbon can also become graphite with no barrier, which may be too easy, the precursor alone first goes on depositing at 150 °C in rev-vdW-DF2. Only bare C atoms and chains become graphite, so any other fragments can jam the face, and delay that by over 100 K. Near or below the simulated amounts of CHC*, DFT's layers rebuild the face or react, so their saturation is unsure, and a real face may go on reacting.", "rev-vdW-DF2": 423.0, "r²SCAN+rVV10": 448.0, "optB88-vdW": 423.0, "RPBE": 423.0}, {"member": "Rh(acac)(cod)", "note": "No temperature can be given in RPBE. The precursor's carbon has no sink in the model's main runs, so any that stays shuts the face, and limits the growth by assumption. A lack of deposition by the precursor alone, or a window's upper end, is therefore no sign that it's stable. In the other limit, if its carbon can also become graphite with no barrier, which may be too easy, the precursor alone first goes on depositing at 375 °C in rev-vdW-DF2. Only bare C atoms and chains become graphite, so any other fragments can jam the face, and delay that by over 100 K.", "rev-vdW-DF2": 648.0, "r²SCAN+rVV10": 673.0, "optB88-vdW": 723.0}, {"member": "Rh(acac)3", "note": "No temperature can be given in RPBE. The precursor's carbon has no sink in the model's main runs, so any that stays shuts the face, and limits the growth by assumption. A lack of deposition by the precursor alone, or a window's upper end, is therefore no sign that it's stable. In the other limit, if its carbon can also become graphite with no barrier, which may be too easy, the precursor alone first goes on depositing at 225 °C in rev-vdW-DF2. Only bare C atoms and chains become graphite, so any other fragments can jam the face, and delay that by over 100 K.", "rev-vdW-DF2": 498.0, "r²SCAN+rVV10": 498.0, "optB88-vdW": 473.0}, {"member": "Rh(hfac)(CO)2", "note": "No temperature can be given in rev-vdW-DF2, r²SCAN+rVV10, optB88-vdW and RPBE. The precursor's carbon has no sink in the model's main runs, so any that stays shuts the face, and limits the growth by assumption. A lack of deposition by the precursor alone, or a window's upper end, is therefore no sign that it's stable. In the other limit, if its carbon can also become graphite with no barrier, which may be too easy, the precursor alone still stops up to 650 °C in rev-vdW-DF2. Other residues, or fragments that don't reach bare C, can still shut the face, so that is no sign of stability either."}, {"member": "[RhCl(CO)2]2", "note": "The precursor's carbon has no sink in the model's main runs, so any that stays shuts the face, and limits the growth by assumption. A lack of deposition by the precursor alone, or a window's upper end, is therefore no sign that it's stable. In the other limit, if its carbon can also become graphite with no barrier, which may be too easy, the precursor alone first goes on depositing at 250 °C in rev-vdW-DF2. Only bare C atoms and chains become graphite, so any other fragments can jam the face, and delay that by over 100 K. RhCl3 (which is assumed to be as volatile as RhI3) leaves as fast as its vapour pressure in the model allows at 475 to 650 °C in rev-vdW-DF2; 550 to 650 °C in r²SCAN+rVV10; 525 to 650 °C in optB88-vdW. That rate is an upper bound, and the pressure can be several powers of ten off, so any etching, onset or end of growth there is unsure.", "rev-vdW-DF2": 523.0, "r²SCAN+rVV10": 573.0, "optB88-vdW": 523.0, "RPBE": 423.0}], "agreement": {"margin": 25.0, "all methods but RPBE": {"on_each_member's_sign": {"agree": 6, "disagree": 0}, "on_each_pair's_order": {"agree": 12, "disagree": 0, "too_close_to_tell": 3}}, "all methods": {"on_each_member's_sign": {"agree": 6, "disagree": 0}, "on_each_pair's_order": {"agree": 10, "disagree": 1, "too_close_to_tell": 4}}, "r²SCAN+rVV10 against rev-vdW-DF2": {"on_each_member's_sign": {"agree": 6, "disagree": 0}, "on_each_pair's_order": {"agree": 12, "disagree": 0, "too_close_to_tell": 3}, "mean_difference": 25.0, "mean_absolute_difference_as_percent_of_the_mean_size": 4.9, "mean_absolute_difference_in_changes_between_members_as_percent_of_their_mean_size": 16.4}, "optB88-vdW against rev-vdW-DF2": {"on_each_member's_sign": {"agree": 6, "disagree": 0}, "on_each_pair's_order": {"agree": 12, "disagree": 0, "too_close_to_tell": 3}, "mean_difference": 8.33, "mean_absolute_difference_as_percent_of_the_mean_size": 3.3, "mean_absolute_difference_in_changes_between_members_as_percent_of_their_mean_size": 32.8}, "RPBE against rev-vdW-DF2": {"on_each_member's_sign": {"agree": 3, "disagree": 0}, "on_each_pair's_order": {"agree": 0, "disagree": 1, "too_close_to_tell": 2}, "mean_difference": -91.7, "mean_absolute_difference_as_percent_of_the_mean_size": 18.4, "mean_absolute_difference_in_changes_between_members_as_percent_of_their_mean_size": 140.0}}}, {"quantity": "the width of the film's window of self-limited growth up to 400 °C, in K (25 for each temperature in it)", "methods_and_checks": ["Our own mean-field simulations of thermal ALD on one face of the film, every 25 °C from 50 to 650 °C, with rate constants from plane-wave DFT: rev-vdW-DF2's structures and vibrations, and each functional's single points. Doses are 10 Pa of the precursor for 2 s and 100 Pa of each co-reactant for 10 s. optB88-vdW is close kin to rev-vdW-DF2, and RPBE has no dispersion, which can give a molecule a false barrier to landing. The model has only the film's own surface and buries free carbon only where a quantity says so, so it can miss the decomposition that ends a real window. It assumes that by-products never return, so that an uphill cycle can run, that a dose of Si or B limits itself, and that just one layer of a compound film can react in a cycle, and mixes freely. It also assumes that H and a co-reactant's own species don't crowd the precursor's, though in DFT's layers they do. Many windows rest on that, so a note gives rev-vdW-DF2's value with shared crowding where it differs. Each cycle has its own list of steps, whose choice can change a carbon-bearing precursor's growth hundreds of times, and decide whether there is any. A full layer can jam, since a step's products need their whole size in it, which can give a false lack of growth. Growth can be very sensitive to those sizes: making one residue 7% smaller cut one cycle's a hundredfold, and giving fragments that differ only in H their own sizes, in place of one, moved some onsets by over 200 K, in several functionals alike. Growth counts as the film's where it's near its composition, the precursor doesn't go on depositing with its residues, and no one foreign solid stays favoured, with over one atom a nm² of its foreign elements on the face, through all the doses (in unlimited growth, the precursor's) of the last cycle, or of most of the last ones where they swing. One usually is after some dose, so a real film may be impure. Growth doesn't count as self-limited where a longer dose of the precursor, or of a co-reactant with Al or Zn, was found to raise the deposit steeply, to several layers. All four functionals put every checked deposition from a halide, a carbonyl or RuO4 too far uphill, by about half of its enthalpy's mean size, so a lack of growth, or etching, may be false even where they agree. This model missed our pass mark against published processes (70% of each outcome right, and temperatures within 50 K, better than guessing their median and 75% in order). So did an earlier version, whose cases guided its changes. It ran at its own doses, on flat faces, and is fitted to no case, but wasn't built blind to any. Growth counted, self-limited or not, at any temperature that the paper tried, unless one foreign solid stayed favoured. The figures are rev-vdW-DF2's. Its new cases are too few for a pass. Of 6 processes that grew the metal, it grew it in 3, but all of those are just old cases with one more dose. In 6 that grew an oxide or a nitride, it grew no metal, but nothing else either. For 7 precursors, its temperatures of decomposition were a mean 219 K from the published ones (42% of the absolute temperature; +162 K with its sign), or 120 K (23%; +40 K) if their carbon can become graphite, against 85 K for guessing their median. Many of the published ones are only upper bounds, and one is disputed. On the old cases, which are no test of the changes, it grew the metal in 19 of the 24 that did (RPBE in 4, and rev-vdW-DF2 in 2 if every adsorbate crowds every other), and wrongly in 3 of the 11 that didn't. It was off by 78 K (16%; +58 K) in 18 lowest reported temperatures of growth, against 47 K for guessing, and by 267 K (50%; +255 K) in 8 of decomposition, or 126 K (24%; +37 K) with graphite, against 86 K. Temperatures outside 50 to 650 °C count as those ends, and without graphite 9 of the 15 precursors didn't decompose below 650 °C. Most of the processes that grew the metal burn the ligands of Ru, Rh or Ir, and none confirms the model's growth from a chloride, or of a silicide or an aluminide. The model also missed our pass mark on published processes for Co, Cu, Ni, Pt, W and four nitrides, with no silicide or aluminide among them. They were listed beforehand, but the model was then changed after runs on closely related cycles, and a few weren't calculated. In rev-vdW-DF2 it grew the metal in 13 of 15 that did (7 if every adsorbate crowds every other, and 4 in RPBE), though two of those were only a Cu precursor's own decomposition. The count stayed at 13 until more of nitrogen's steps were added, which made it 14, but that came after these results had been seen, so the gain is no test. It grew the metal in just 2 of 12 more that had been set aside as poorer tests. It grew a conducting nitride in 2 of 10 that did, and only from 450 °C. Of 28 that gave an oxide, another nitride or nothing, it wrongly grew the conductor in 11 (4 with that crowding), and nothing in 14. With O₂ or O₃ as the only co-reactant, all 12 processes of Co, Cu, Ni and W really gave oxides, but it gave the metal in 7. It was off by a mean 122 K (23% of the absolute temperature; +89 K with its sign) in 11 lowest reported temperatures of growth, most of all on the nitrides, against 79 K for guessing their median. In 11 temperatures of decomposition, many only bounds and none on Cu or Ni, it was off by 264 K (51%; +264 K), or 135 K (26%; +84 K) with graphite, against 66 K. Those figures count as 650 °C the 2 that didn't grow below that, and the 7 that didn't decompose (1 with graphite)."], "members": [{"member": "Rh(C2H4)2(acac)", "note": "The precursor's carbon has no sink in the model's main runs, so any that stays shuts the face, and limits the growth by assumption. A lack of deposition by the precursor alone, or a window's upper end, is therefore no sign that it's stable. In the other limit, if its carbon can also become graphite with no barrier, which may be too easy, the precursor alone first goes on depositing at 150 °C in rev-vdW-DF2. Only bare C atoms and chains become graphite, so any other fragments can jam the face, and delay that by over 100 K.", "rev-vdW-DF2": 0.0, "r²SCAN+rVV10": 0.0, "optB88-vdW": 0.0, "RPBE": 0.0}, {"member": "Rh(Me-amd)(CO)2", "note": "The precursor's carbon has no sink in the model's main runs, so any that stays shuts the face, and limits the growth by assumption. A lack of deposition by the precursor alone, or a window's upper end, is therefore no sign that it's stable. In the other limit, if its carbon can also become graphite with no barrier, which may be too easy, the precursor alone first goes on depositing at 275 °C in rev-vdW-DF2. Only bare C atoms and chains become graphite, so any other fragments can jam the face, and delay that by over 100 K.", "rev-vdW-DF2": 0.0, "r²SCAN+rVV10": 0.0, "optB88-vdW": 0.0, "RPBE": 0.0}, {"member": "Rh(acac)(CO)2", "note": "The precursor's carbon has no sink in the model's main runs, so any that stays shuts the face, and limits the growth by assumption. A lack of deposition by the precursor alone, or a window's upper end, is therefore no sign that it's stable. In the other limit, if its carbon can also become graphite with no barrier, which may be too easy, the precursor alone first goes on depositing at 150 °C in rev-vdW-DF2. Only bare C atoms and chains become graphite, so any other fragments can jam the face, and delay that by over 100 K. Near or below the simulated amounts of CHC*, DFT's layers rebuild the face or react, so their saturation is unsure, and a real face may go on reacting.", "rev-vdW-DF2": 0.0, "r²SCAN+rVV10": 0.0, "optB88-vdW": 0.0, "RPBE": 0.0}, {"member": "Rh(acac)(cod)", "note": "The precursor's carbon has no sink in the model's main runs, so any that stays shuts the face, and limits the growth by assumption. A lack of deposition by the precursor alone, or a window's upper end, is therefore no sign that it's stable. In the other limit, if its carbon can also become graphite with no barrier, which may be too easy, the precursor alone first goes on depositing at 375 °C in rev-vdW-DF2. Only bare C atoms and chains become graphite, so any other fragments can jam the face, and delay that by over 100 K.", "rev-vdW-DF2": 0.0, "r²SCAN+rVV10": 0.0, "optB88-vdW": 0.0, "RPBE": 0.0}, {"member": "Rh(acac)3", "note": "The precursor's carbon has no sink in the model's main runs, so any that stays shuts the face, and limits the growth by assumption. A lack of deposition by the precursor alone, or a window's upper end, is therefore no sign that it's stable. In the other limit, if its carbon can also become graphite with no barrier, which may be too easy, the precursor alone first goes on depositing at 225 °C in rev-vdW-DF2. Only bare C atoms and chains become graphite, so any other fragments can jam the face, and delay that by over 100 K.", "rev-vdW-DF2": 0.0, "r²SCAN+rVV10": 0.0, "optB88-vdW": 0.0, "RPBE": 0.0}, {"member": "Rh(hfac)(CO)2", "note": "The precursor's carbon has no sink in the model's main runs, so any that stays shuts the face, and limits the growth by assumption. A lack of deposition by the precursor alone, or a window's upper end, is therefore no sign that it's stable. In the other limit, if its carbon can also become graphite with no barrier, which may be too easy, the precursor alone still stops up to 650 °C in rev-vdW-DF2. Other residues, or fragments that don't reach bare C, can still shut the face, so that is no sign of stability either.", "rev-vdW-DF2": 0.0, "r²SCAN+rVV10": 0.0, "optB88-vdW": 0.0, "RPBE": 0.0}, {"member": "RhCl3", "note": "With shared crowding, 25 K. No calculated solid limits how fast AlHCl2 can leave, so that volatility is assumed. AlCl or AlCl3 leaves as fast as its vapour pressure in the model allows at 175 to 250 °C in rev-vdW-DF2; 275 to 375 °C in r²SCAN+rVV10; 75 and 150 to 225 °C in optB88-vdW. That rate is an upper bound, and the pressure can be several powers of ten off, so any etching, onset or end of growth there is unsure. In rev-vdW-DF2, if it is as volatile as RhI3, RhCl3's dose is over 10,000 times its vapour pressure at 50 to 575 °C, so it would probably just condense there. The model doesn't let it, so any growth there may be false. At 75 and 175 to 200 °C in rev-vdW-DF2; 300 to 325 °C in r²SCAN+rVV10; 50, 100 and 150 to 175 °C in optB88-vdW the cycles don't settle, but swing, and their mean is given. Such swings need the model's uniform layer, and may not be real. Near or below the simulated amounts of AlCl*, DFT's layers rebuild the face or react, so their saturation is unsure, and a real face may go on reacting.", "rev-vdW-DF2": 0.0, "r²SCAN+rVV10": 0.0, "optB88-vdW": 0.0, "RPBE": 0.0}, {"member": "RhF6", "note": "No calculated solid limits how fast AlHF2 can leave, so that volatility is assumed. AlF or AlF3 or RhF4 or RhF5 leaves as fast as its vapour pressure in the model allows at 100, 275 and 350 to 475 °C in rev-vdW-DF2; 150, 425 and 500 to 650 °C in r²SCAN+rVV10; 150, 250, 350 and 400 to 550 °C in optB88-vdW; 175 to 250 °C in RPBE. That rate is an upper bound, and the pressure can be several powers of ten off, so any etching, onset or end of growth there is unsure. At 175 to 225 °C in RPBE the cycles don't settle, but swing, and their mean is given. Such swings need the model's uniform layer, and may not be real. Near or below the simulated amounts of F*, DFT's layers rebuild the face or react, so their saturation is unsure, and a real face may go on reacting.", "rev-vdW-DF2": 0.0, "r²SCAN+rVV10": 0.0, "optB88-vdW": 0.0, "RPBE": 0.0}, {"member": "[RhCl(CO)2]2", "note": "The precursor's carbon has no sink in the model's main runs, so any that stays shuts the face, and limits the growth by assumption. A lack of deposition by the precursor alone, or a window's upper end, is therefore no sign that it's stable. In the other limit, if its carbon can also become graphite with no barrier, which may be too easy, the precursor alone first goes on depositing at 250 °C in rev-vdW-DF2. Only bare C atoms and chains become graphite, so any other fragments can jam the face, and delay that by over 100 K. AlCl or RhCl3 (which is assumed to be as volatile as RhI3) leaves as fast as its vapour pressure in the model allows at 175 to 225 and 475 to 650 °C in rev-vdW-DF2; 275 to 375 and 550 to 650 °C in r²SCAN+rVV10; 150 to 225 and 525 to 650 °C in optB88-vdW. That rate is an upper bound, and the pressure can be several powers of ten off, so any etching, onset or end of growth there is unsure. At 175 to 200 °C in rev-vdW-DF2; 300 to 325 °C in r²SCAN+rVV10; 175 °C in optB88-vdW the cycles don't settle, but swing, and their mean is given. Such swings need the model's uniform layer, and may not be real. Near or below the simulated amounts of AlCl*, DFT's layers rebuild the face or react, so their saturation is unsure, and a real face may go on reacting.", "rev-vdW-DF2": 0.0, "r²SCAN+rVV10": 0.0, "optB88-vdW": 0.0, "RPBE": 0.0}, {"member": "[RhCl(PF3)2]2", "note": "With shared crowding, 25 K. AlCl or AlCl3 or RhCl3 (which is assumed to be as volatile as RhI3) leaves as fast as its vapour pressure in the model allows at 175 to 250 °C in rev-vdW-DF2; 275 to 375 and 550 to 625 °C in r²SCAN+rVV10; 50 to 100, 150 to 225 and 525 °C in optB88-vdW. That rate is an upper bound, and the pressure can be several powers of ten off, so any etching, onset or end of growth there is unsure. At 175 to 200 °C in rev-vdW-DF2; 300 to 325 °C in r²SCAN+rVV10 the cycles don't settle, but swing, and their mean is given. Such swings need the model's uniform layer, and may not be real. Near or below the simulated amounts of AlCl*, DFT's layers rebuild the face or react, so their saturation is unsure, and a real face may go on reacting.", "rev-vdW-DF2": 0.0, "r²SCAN+rVV10": 0.0, "optB88-vdW": 0.0, "RPBE": 0.0}], "agreement": {"margin": 25.0, "all methods but RPBE": {"on_each_member's_sign": {"agree": 0, "disagree": 0, "too_close_to_tell": 10}, "on_each_pair's_order": {"agree": 0, "disagree": 0, "too_close_to_tell": 45}}, "all methods": {"on_each_member's_sign": {"agree": 0, "disagree": 0, "too_close_to_tell": 10}, "on_each_pair's_order": {"agree": 0, "disagree": 0, "too_close_to_tell": 45}}, "r²SCAN+rVV10 against rev-vdW-DF2": {"on_each_member's_sign": {"agree": 0, "disagree": 0, "too_close_to_tell": 10}, "on_each_pair's_order": {"agree": 0, "disagree": 0, "too_close_to_tell": 45}, "mean_difference": 0.0, "mean_absolute_difference_as_percent_of_the_mean_size": null, "mean_absolute_difference_in_changes_between_members_as_percent_of_their_mean_size": null}, "optB88-vdW against rev-vdW-DF2": {"on_each_member's_sign": {"agree": 0, "disagree": 0, "too_close_to_tell": 10}, "on_each_pair's_order": {"agree": 0, "disagree": 0, "too_close_to_tell": 45}, "mean_difference": 0.0, "mean_absolute_difference_as_percent_of_the_mean_size": null, "mean_absolute_difference_in_changes_between_members_as_percent_of_their_mean_size": null}, "RPBE against rev-vdW-DF2": {"on_each_member's_sign": {"agree": 0, "disagree": 0, "too_close_to_tell": 10}, "on_each_pair's_order": {"agree": 0, "disagree": 0, "too_close_to_tell": 45}, "mean_difference": 0.0, "mean_absolute_difference_as_percent_of_the_mean_size": null, "mean_absolute_difference_in_changes_between_members_as_percent_of_their_mean_size": null}}}]}